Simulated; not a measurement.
{"formula": "K5TlMo4O16", "space_group": "P2/m", "property": "Bader charges", "method": {"name": "r²SCAN, with Bader's analysis of the density", "program": "our DFT code", "known_error": "In our tests on over 100 crystals, our DFT code's and VASP's mean charges of an element differed by 0.01 e in the median, and by about 0.3 e at most, in perchlorates, where our DFT code's match a calculation with all the electrons."}, "notes": ["Sites are numbered by element in the order of the structure's list, and are given only where an element's atoms differ by 0.05 e or more.", "A Bader charge is not an oxidation state: in a salt it's usually smaller, and in an alloy it also counts how the atoms share the space.", "Our own script averages the atoms' charges, and gives any maximum of the density on a bond between two like atoms of a non-metal or metalloid to those atoms.", "The values leave out spin–orbit coupling.", "The remaining notes are on the crystal's structure and ground state.", "The gap in r²SCAN is typically 20 to 30% too narrow, by our tests."], "structure": {"cell": {"a": 7.77, "b": 5.99, "c": 9.474, "beta": 105.42}, "sites": [["K", "1a", 0, 0, 0], ["K", "2m", 0.4179, 0, 0.8094], ["K", "2n", 0.157, 0.5, 0.7081], ["Tl", "1h", 0.5, 0.5, 0.5], ["Mo", "2m", 0.1916, 0, 0.4074], ["Mo", "2n", 0.2843, 0.5, 0.0991], ["O", "2m", 0.0429, 0, 0.6562], ["O", "2m", 0.2729, 0, 0.2549], ["O", "2n", 0.09, 0.5, 0.1578], ["O", "2n", 0.4772, 0.5, 0.261], ["O", "4o", 0.2811, 0.2481, 0.5088], ["O", "4o", 0.2912, 0.266, 0.9894]], "relaxed_in": "r²SCAN", "starting_structure": "a guess, made by putting other elements into another crystal's structure, and relaxing or resizing it with learned potentials"}, "values": {"mean_charges_e": {"K": 0.88, "Tl": 1.75, "Mo": 2.7, "O": -1.06}, "charges_of_unlike_sites_e": {"O1": -1.06, "O2": -0.98, "O3": -1.04, "O4": -1.11, "O5": -1.09, "O6": -1.06}, "mean_basin_volumes_Å3": {"K": 19.2, "Tl": 16.1, "Mo": 10.8, "O": 16.9}}, "ground_state": {"method": "r²SCAN", "program": "our DFT code", "energy_above_hull_meV_per_atom": 0, "magnetic_order": "none"}, "run_times": {"this_property": ["Our DFT code, r²SCAN single point with Bader charges (26 atoms, 96 k-points): 19 s on 16 vCPUs (Intel Xeon)."]}}